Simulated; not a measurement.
{"material": "amorphous La₅₄Si₄₆ oxynitride with 8% N", "family": "silicate, aluminate and oxynitride glasses", "design": {"Al": 0, "Mg": 0, "Sr": 0, "La": 54, "Y": 0, "Sc": 0, "Ta": 0, "Ti": 0, "nitrogen": 8}, "nominal_atomic_percent": {"La": 20.27, "Si": 17.27, "O": 57.46, "N": 5.0}, "method": "One small cell of this glass, which a learned potential quenched from the melt. r²SCAN in the DFT code relaxed the atoms without spin, in a cell whose volume the potential had set, and HSE06 was run on the result. A gap lies between a cell's highest filled and lowest empty levels at Γ, so tail and defect states count. The formation energy is from the elements' crystals and O₂ and N₂ molecules, with no correction. The quench is many orders of magnitude faster than any real melt's, and the glass has no hydrogen or pores, so a deposited film may be denser or lighter. This composition may crystallise, unmix or lose nitrogen when it is really melted.", "check_against_measurements": "None of these values has been checked against measurements.", "atoms_in_the_cell": {"La": 16, "N": 4, "O": 46, "Si": 14}, "shows_crystalline_order": false, "formation_energy_ev_per_atom": -3.211, "r2scan_gap_ev": 3.288, "hse06_gap_ev": 4.326, "relaxation": {"converged": true, "steps": 7, "energy_change_ev": -0.152, "largest_force_left_ev_per_angstrom": 0.058}, "structure_from_the_learned_potential": {"cubic_cell_side_angstrom": 10.575, "positions_angstrom": {"La": [[8.328, 2.053, 1.855], [8.995, 5.427, 6.527], [9.564, 9.468, 8.51], [4.4, 9.18, 2.823], [9.3, 6.004, 2.628], [5.71, 5.345, 2.016], [0.97, 8.013, 5.824], [5.937, 4.008, 8.826], [4.957, 2.15, 5.46], [2.314, 1.137, 7.831], [0.313, 9.673, 1.91], [1.904, 3.971, 0.078], [3.403, 8.043, 9.816], [8.117, 9.712, 4.963], [0.687, 3.176, 4.413], [5.951, 0.405, 8.732]], "N": [[2.317, 9.064, 7.663], [6.988, 6.961, 6.448], [7.99, 1.961, 8.21], [4.991, 8.369, 8.004]], "O": [[1.274, 1.255, 2.993], [9.771, 3.197, 10.032], [9.905, 9.48, 6.28], [9.013, 0.699, 10.427], [2.604, 9.713, 1.107], [7.362, 9.497, 7.371], [3.745, 0.593, 3.996], [2.328, 3.755, 8.3], [5.452, 6.277, 10.302], [7.416, 7.033, 1.287], [0.87, 4.917, 6.309], [3.571, 6.948, 2.1], [5.521, 8.777, 0.533], [10.262, 7.036, 8.166], [3.8, 8.153, 5.523], [2.418, 6.344, 4.361], [1.83, 4.826, 2.319], [10.0, 5.702, 10.563], [9.72, 6.9, 4.809], [6.306, 8.249, 4.086], [4.379, 0.024, 6.634], [9.332, 3.039, 5.939], [1.779, 6.292, 9.815], [1.982, 1.627, 0.012], [6.304, 2.03, 0.037], [0.109, 8.336, 10.379], [7.804, 4.377, 0.797], [6.855, 3.703, 6.518], [1.602, 1.109, 5.553], [7.321, 5.762, 3.898], [9.627, 3.67, 2.873], [3.323, 5.848, 6.81], [1.78, 9.444, 3.937], [4.348, 3.679, 0.604], [7.262, 1.289, 5.599], [3.761, 0.068, 9.58], [0.021, 1.118, 8.436], [2.981, 3.494, 5.718], [5.952, 2.839, 2.549], [5.013, 5.997, 4.661], [4.863, 2.296, 7.883], [0.864, 7.299, 2.402], [4.279, 1.054, 1.399], [8.137, 4.948, 8.787], [7.327, 7.843, 9.223], [8.932, 0.007, 2.927]], "Si": [[3.855, 9.079, 6.958], [6.49, 7.535, 0.057], [6.603, 8.053, 7.681], [3.684, 6.527, 5.376], [3.08, 0.532, 0.399], [2.118, 0.459, 4.158], [5.196, 2.392, 1.17], [9.331, 1.778, 9.217], [2.334, 4.482, 6.853], [7.945, 2.448, 6.566], [0.264, 6.868, 9.68], [8.842, 4.587, 10.167], [6.498, 6.798, 4.847], [2.158, 6.368, 2.699]]}}, "structure_relaxed_by_dft": {"cubic_cell_side_angstrom": 10.575, "positions_angstrom": {"La": [[8.32, 2.063, 1.874], [8.977, 5.41, 6.514], [9.585, 9.472, 8.49], [4.418, 9.165, 2.801], [9.311, 5.984, 2.623], [5.702, 5.371, 2.012], [0.969, 7.95, 5.85], [5.931, 4.002, 8.791], [4.944, 2.131, 5.471], [2.331, 1.143, 7.85], [0.321, 9.694, 1.928], [1.847, 3.977, 0.093], [3.384, 8.097, 9.808], [8.142, 9.698, 4.976], [0.682, 3.105, 4.455], [5.981, 0.389, 8.742]], "N": [[2.31, 9.079, 7.684], [6.978, 6.957, 6.452], [8.011, 1.938, 8.184], [5.009, 8.403, 8.026]], "O": [[1.308, 1.205, 3.005], [9.783, 3.221, 10.014], [9.949, 9.48, 6.245], [9.002, 0.741, 10.447], [2.627, 9.736, 1.094], [7.404, 9.481, 7.363], [3.781, 0.523, 3.99], [2.331, 3.789, 8.332], [5.441, 6.293, 10.313], [7.392, 7.058, 1.299], [0.837, 4.891, 6.334], [3.57, 6.964, 2.107], [5.551, 8.817, 0.498], [10.28, 7.041, 8.148], [3.802, 8.14, 5.555], [2.416, 6.342, 4.361], [1.819, 4.852, 2.316], [9.989, 5.722, 10.554], [9.714, 6.862, 4.774], [6.297, 8.208, 4.055], [4.388, 0.02, 6.645], [9.313, 3.012, 5.897], [1.775, 6.307, 9.815], [1.958, 1.636, 0.034], [6.266, 2.056, 0.015], [0.094, 8.345, 10.363], [7.817, 4.379, 0.799], [6.847, 3.69, 6.504], [1.668, 1.077, 5.549], [7.321, 5.729, 3.926], [9.662, 3.652, 2.859], [3.27, 5.858, 6.804], [1.793, 9.403, 3.934], [4.328, 3.727, 0.6], [7.238, 1.277, 5.586], [3.773, 0.114, 9.591], [0.04, 1.127, 8.459], [2.964, 3.48, 5.758], [5.935, 2.864, 2.526], [5.004, 5.96, 4.681], [4.848, 2.277, 7.854], [0.855, 7.308, 2.398], [4.242, 1.125, 1.421], [8.139, 4.94, 8.777], [7.336, 7.832, 9.222], [8.962, 0.015, 2.934]], "Si": [[3.849, 9.085, 6.982], [6.484, 7.542, 0.047], [6.614, 8.055, 7.684], [3.673, 6.523, 5.378], [3.084, 0.567, 0.406], [2.151, 0.406, 4.163], [5.172, 2.437, 1.147], [9.341, 1.788, 9.218], [2.304, 4.479, 6.871], [7.934, 2.435, 6.546], [0.269, 6.881, 9.671], [8.847, 4.6, 10.156], [6.487, 6.778, 4.854], [2.151, 6.388, 2.7]]}}, "run_times": ["a learned potential's quench at 7 K/ps in LAMMPS, 4 melts to a run, 4 runs (397 to 402 atoms): 3,404 to 3,783 s each on 4 vCPUs (AMD EPYC).", "a learned potential's quench of 6 small cells in LAMMPS (80 atoms): 194 s on 4 vCPUs (AMD EPYC).", "r²SCAN relaxation, 6 runs (77 to 80 atoms): 27 to 85 s each on 16 vCPUs (AMD EPYC, Intel Xeon).", "r²SCAN single point, 6 runs (77 to 80 atoms): 5 to 13 s each on 16 vCPUs (AMD EPYC, Intel Xeon).", "HSE06 single point, 6 runs (77 to 80 atoms): 13 to 40 s each on 16 vCPUs (AMD EPYC, Intel Xeon)."]}